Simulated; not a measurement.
{"series": "Thermal ALD from NiCp(NO) and AlH(CH3)2", "what_changes": "the film or its face", "about": "These values are gathered from the members' own records, and the series may have further members that aren't given here. A pair of members is compared in the methods that have both. The methods disagree on it if two put it in opposite orders, each by more than any stated margin, and it's otherwise too close to tell if one is within that margin. Signs are counted likewise. A percentage is null where the mean size is within the margin. Agreement between methods doesn't show that they're right.", "quantities": [{"quantity": "the lowest temperature at which the precursor by itself goes on depositing its metal, or a carbide, nitride, oxide or phosphide of it, in K", "methods_and_checks": ["Our own mean-field simulations of thermal ALD on one face of the film, every 25 °C from 50 to 650 °C, with rate constants from plane-wave DFT: rev-vdW-DF2's structures and vibrations, and each functional's single points. Doses are 10 Pa of the precursor for 2 s and 100 Pa of each co-reactant for 10 s. optB88-vdW is close kin to rev-vdW-DF2, and RPBE has no dispersion, which can give a molecule a false barrier to landing. The model has only the film's own surface and buries free carbon only where a quantity says so, so it can miss the decomposition that ends a real window. It assumes that by-products never return, so that an uphill cycle can run, that a dose of Si or B limits itself, and that just one layer of a compound film can react in a cycle, and mixes freely. It also assumes that H and a co-reactant's own species don't crowd the precursor's, though in DFT's layers they do. Many windows rest on that, so a note gives rev-vdW-DF2's value with shared crowding where it differs. Each cycle has its own list of steps, whose choice can change a carbon-bearing precursor's growth hundreds of times, and decide whether there is any. A full layer can jam, since a step's products need their whole size in it, which can give a false lack of growth. Growth can be very sensitive to those sizes: making one residue 7% smaller cut one cycle's a hundredfold, and giving fragments that differ only in H their own sizes, in place of one, moved some onsets by over 200 K, in several functionals alike. Growth counts as the film's where it's near its composition, the precursor doesn't go on depositing with its residues, and no one foreign solid stays favoured, with over one atom a nm² of its foreign elements on the face, through all the doses (in unlimited growth, the precursor's) of the last cycle, or of most of the last ones where they swing. One usually is after some dose, so a real film may be impure. Growth doesn't count as self-limited where a longer dose of the precursor, or of a co-reactant with Al or Zn, was found to raise the deposit steeply, to several layers. All four functionals put every checked deposition from a halide, a carbonyl or RuO4 too far uphill, by about half of its enthalpy's mean size, so a lack of growth, or etching, may be false even where they agree. This model missed our pass mark against published processes (70% of each outcome right, and temperatures within 50 K, better than guessing their median and 75% in order). So did an earlier version, whose cases guided its changes. It ran at its own doses, on flat faces, and is fitted to no case, but wasn't built blind to any. Growth counted, self-limited or not, at any temperature that the paper tried, unless one foreign solid stayed favoured. The figures are rev-vdW-DF2's. Its new cases are too few for a pass. Of 6 processes that grew the metal, it grew it in 3, but all of those are just old cases with one more dose. In 6 that grew an oxide or a nitride, it grew no metal, but nothing else either. For 7 precursors, its temperatures of decomposition were a mean 219 K from the published ones (42% of the absolute temperature; +162 K with its sign), or 120 K (23%; +40 K) if their carbon can become graphite, against 85 K for guessing their median. Many of the published ones are only upper bounds, and one is disputed. On the old cases, which are no test of the changes, it grew the metal in 19 of the 24 that did (RPBE in 4, and rev-vdW-DF2 in 2 if every adsorbate crowds every other), and wrongly in 3 of the 11 that didn't. It was off by 78 K (16%; +58 K) in 18 lowest reported temperatures of growth, against 47 K for guessing, and by 267 K (50%; +255 K) in 8 of decomposition, or 126 K (24%; +37 K) with graphite, against 86 K. Temperatures outside 50 to 650 °C count as those ends, and without graphite 9 of the 15 precursors didn't decompose below 650 °C. Most of the processes that grew the metal burn the ligands of Ru, Rh or Ir, and none confirms the model's growth from a chloride, or of a silicide or an aluminide. The model also missed our pass mark on published processes for Co, Cu, Ni, Pt, W and four nitrides, with no silicide or aluminide among them. They were listed beforehand, but the model was then changed after runs on closely related cycles, and a few weren't calculated. In rev-vdW-DF2 it grew the metal in 13 of 15 that did (7 if every adsorbate crowds every other, and 4 in RPBE), though two of those were only a Cu precursor's own decomposition. The count stayed at 13 until more of nitrogen's steps were added, which made it 14, but that came after these results had been seen, so the gain is no test. It grew the metal in just 2 of 12 more that had been set aside as poorer tests. It grew a conducting nitride in 2 of 10 that did, and only from 450 °C. Of 28 that gave an oxide, another nitride or nothing, it wrongly grew the conductor in 11 (4 with that crowding), and nothing in 14. With O₂ or O₃ as the only co-reactant, all 12 processes of Co, Cu, Ni and W really gave oxides, but it gave the metal in 7. It was off by a mean 122 K (23% of the absolute temperature; +89 K with its sign) in 11 lowest reported temperatures of growth, most of all on the nitrides, against 79 K for guessing their median. In 11 temperatures of decomposition, many only bounds and none on Cu or Ni, it was off by 264 K (51%; +264 K), or 135 K (26%; +84 K) with graphite, against 66 K. Those figures count as 650 °C the 2 that didn't grow below that, and the 7 that didn't decompose (1 with graphite)."], "members": [{"member": "NiAl(100)", "note": "No temperature can be given in r²SCAN+rVV10 and optB88-vdW. With shared crowding, none. Any metal from the precursor by itself grows at this compound face's rates, though it would soon cover the face, so such growth may be false. As the precursor lands, a ligand already lets go of much of its hold on the metal, so its binding includes that, and its first barriers aren't those of the whole molecule. Whether a search finds such a form is partly chance, and can make similar precursors' binding differ by over 2 eV. The precursor's carbon has no sink in the model's main runs, so any that stays shuts the face, and limits the growth by assumption. A lack of deposition by the precursor alone, or a window's upper end, is therefore no sign that it's stable. In the other limit, if its carbon can also become graphite with no barrier, which may be too easy, the precursor alone still stops up to 650 °C in rev-vdW-DF2. Other residues, or fragments that don't reach bare C, can still shut the face, so that is no sign of stability either. Near or below the simulated amounts of O*, DFT's layers rebuild the face or react, so their saturation is unsure, and a real face may go on reacting.", "rev-vdW-DF2": 898.0, "RPBE": 923.0}, {"member": "NiAl(110)", "note": "No temperature can be given in rev-vdW-DF2, r²SCAN+rVV10, optB88-vdW and RPBE. The precursor's carbon has no sink in the model's main runs, so any that stays shuts the face, and limits the growth by assumption. A lack of deposition by the precursor alone, or a window's upper end, is therefore no sign that it's stable. In the other limit, if its carbon can also become graphite with no barrier, which may be too easy, the precursor alone still stops up to 650 °C in rev-vdW-DF2. Other residues, or fragments that don't reach bare C, can still shut the face, so that is no sign of stability either."}, {"member": "Ni₂Al₃(10-11)", "note": "No temperature can be given in rev-vdW-DF2, r²SCAN+rVV10 and optB88-vdW. Any metal from the precursor by itself grows at this compound face's rates, though it would soon cover the face, so such growth may be false. The precursor's carbon has no sink in the model's main runs, so any that stays shuts the face, and limits the growth by assumption. A lack of deposition by the precursor alone, or a window's upper end, is therefore no sign that it's stable. In the other limit, if its carbon can also become graphite with no barrier, which may be too easy, the precursor alone still stops up to 650 °C in rev-vdW-DF2. Other residues, or fragments that don't reach bare C, can still shut the face, so that is no sign of stability either.", "RPBE": 923.0}]}, {"quantity": "the lowest temperature at which one dose of the precursor by itself leaves a C atom a nm² in broken ligands, in K", "methods_and_checks": ["Our own mean-field simulations of thermal ALD on one face of the film, every 25 °C from 50 to 650 °C, with rate constants from plane-wave DFT: rev-vdW-DF2's structures and vibrations, and each functional's single points. Doses are 10 Pa of the precursor for 2 s and 100 Pa of each co-reactant for 10 s. optB88-vdW is close kin to rev-vdW-DF2, and RPBE has no dispersion, which can give a molecule a false barrier to landing. The model has only the film's own surface and buries free carbon only where a quantity says so, so it can miss the decomposition that ends a real window. It assumes that by-products never return, so that an uphill cycle can run, that a dose of Si or B limits itself, and that just one layer of a compound film can react in a cycle, and mixes freely. It also assumes that H and a co-reactant's own species don't crowd the precursor's, though in DFT's layers they do. Many windows rest on that, so a note gives rev-vdW-DF2's value with shared crowding where it differs. Each cycle has its own list of steps, whose choice can change a carbon-bearing precursor's growth hundreds of times, and decide whether there is any. A full layer can jam, since a step's products need their whole size in it, which can give a false lack of growth. Growth can be very sensitive to those sizes: making one residue 7% smaller cut one cycle's a hundredfold, and giving fragments that differ only in H their own sizes, in place of one, moved some onsets by over 200 K, in several functionals alike. Growth counts as the film's where it's near its composition, the precursor doesn't go on depositing with its residues, and no one foreign solid stays favoured, with over one atom a nm² of its foreign elements on the face, through all the doses (in unlimited growth, the precursor's) of the last cycle, or of most of the last ones where they swing. One usually is after some dose, so a real film may be impure. Growth doesn't count as self-limited where a longer dose of the precursor, or of a co-reactant with Al or Zn, was found to raise the deposit steeply, to several layers. All four functionals put every checked deposition from a halide, a carbonyl or RuO4 too far uphill, by about half of its enthalpy's mean size, so a lack of growth, or etching, may be false even where they agree. This model missed our pass mark against published processes (70% of each outcome right, and temperatures within 50 K, better than guessing their median and 75% in order). So did an earlier version, whose cases guided its changes. It ran at its own doses, on flat faces, and is fitted to no case, but wasn't built blind to any. Growth counted, self-limited or not, at any temperature that the paper tried, unless one foreign solid stayed favoured. The figures are rev-vdW-DF2's. Its new cases are too few for a pass. Of 6 processes that grew the metal, it grew it in 3, but all of those are just old cases with one more dose. In 6 that grew an oxide or a nitride, it grew no metal, but nothing else either. For 7 precursors, its temperatures of decomposition were a mean 219 K from the published ones (42% of the absolute temperature; +162 K with its sign), or 120 K (23%; +40 K) if their carbon can become graphite, against 85 K for guessing their median. Many of the published ones are only upper bounds, and one is disputed. On the old cases, which are no test of the changes, it grew the metal in 19 of the 24 that did (RPBE in 4, and rev-vdW-DF2 in 2 if every adsorbate crowds every other), and wrongly in 3 of the 11 that didn't. It was off by 78 K (16%; +58 K) in 18 lowest reported temperatures of growth, against 47 K for guessing, and by 267 K (50%; +255 K) in 8 of decomposition, or 126 K (24%; +37 K) with graphite, against 86 K. Temperatures outside 50 to 650 °C count as those ends, and without graphite 9 of the 15 precursors didn't decompose below 650 °C. Most of the processes that grew the metal burn the ligands of Ru, Rh or Ir, and none confirms the model's growth from a chloride, or of a silicide or an aluminide. The model also missed our pass mark on published processes for Co, Cu, Ni, Pt, W and four nitrides, with no silicide or aluminide among them. They were listed beforehand, but the model was then changed after runs on closely related cycles, and a few weren't calculated. In rev-vdW-DF2 it grew the metal in 13 of 15 that did (7 if every adsorbate crowds every other, and 4 in RPBE), though two of those were only a Cu precursor's own decomposition. The count stayed at 13 until more of nitrogen's steps were added, which made it 14, but that came after these results had been seen, so the gain is no test. It grew the metal in just 2 of 12 more that had been set aside as poorer tests. It grew a conducting nitride in 2 of 10 that did, and only from 450 °C. Of 28 that gave an oxide, another nitride or nothing, it wrongly grew the conductor in 11 (4 with that crowding), and nothing in 14. With O₂ or O₃ as the only co-reactant, all 12 processes of Co, Cu, Ni and W really gave oxides, but it gave the metal in 7. It was off by a mean 122 K (23% of the absolute temperature; +89 K with its sign) in 11 lowest reported temperatures of growth, most of all on the nitrides, against 79 K for guessing their median. In 11 temperatures of decomposition, many only bounds and none on Cu or Ni, it was off by 264 K (51%; +264 K), or 135 K (26%; +84 K) with graphite, against 66 K. Those figures count as 650 °C the 2 that didn't grow below that, and the 7 that didn't decompose (1 with graphite)."], "members": [{"member": "NiAl(100)", "note": "With shared crowding, 448 K. Any metal from the precursor by itself grows at this compound face's rates, though it would soon cover the face, so such growth may be false. As the precursor lands, a ligand already lets go of much of its hold on the metal, so its binding includes that, and its first barriers aren't those of the whole molecule. Whether a search finds such a form is partly chance, and can make similar precursors' binding differ by over 2 eV. The precursor's carbon has no sink in the model's main runs, so any that stays shuts the face, and limits the growth by assumption. A lack of deposition by the precursor alone, or a window's upper end, is therefore no sign that it's stable. In the other limit, if its carbon can also become graphite with no barrier, which may be too easy, the precursor alone still stops up to 650 °C in rev-vdW-DF2. Other residues, or fragments that don't reach bare C, can still shut the face, so that is no sign of stability either. Near or below the simulated amounts of O*, DFT's layers rebuild the face or react, so their saturation is unsure, and a real face may go on reacting.", "rev-vdW-DF2": 698.0, "r²SCAN+rVV10": 498.0, "optB88-vdW": 848.0, "RPBE": 798.0}, {"member": "NiAl(110)", "note": "The precursor's carbon has no sink in the model's main runs, so any that stays shuts the face, and limits the growth by assumption. A lack of deposition by the precursor alone, or a window's upper end, is therefore no sign that it's stable. In the other limit, if its carbon can also become graphite with no barrier, which may be too easy, the precursor alone still stops up to 650 °C in rev-vdW-DF2. Other residues, or fragments that don't reach bare C, can still shut the face, so that is no sign of stability either.", "rev-vdW-DF2": 598.0, "r²SCAN+rVV10": 623.0, "optB88-vdW": 598.0, "RPBE": 698.0}, {"member": "Ni₂Al₃(10-11)", "note": "Any metal from the precursor by itself grows at this compound face's rates, though it would soon cover the face, so such growth may be false. The precursor's carbon has no sink in the model's main runs, so any that stays shuts the face, and limits the growth by assumption. A lack of deposition by the precursor alone, or a window's upper end, is therefore no sign that it's stable. In the other limit, if its carbon can also become graphite with no barrier, which may be too easy, the precursor alone still stops up to 650 °C in rev-vdW-DF2. Other residues, or fragments that don't reach bare C, can still shut the face, so that is no sign of stability either.", "rev-vdW-DF2": 498.0, "r²SCAN+rVV10": 548.0, "optB88-vdW": 523.0, "RPBE": 548.0}], "agreement": {"margin": 25.0, "all methods but RPBE": {"on_each_member's_sign": {"agree": 3, "disagree": 0}, "on_each_pair's_order": {"agree": 1, "disagree": 2}}, "all methods": {"on_each_member's_sign": {"agree": 3, "disagree": 0}, "on_each_pair's_order": {"agree": 1, "disagree": 2}}, "r²SCAN+rVV10 against rev-vdW-DF2": {"on_each_member's_sign": {"agree": 3, "disagree": 0}, "on_each_pair's_order": {"agree": 1, "disagree": 2}, "mean_difference": -41.7, "mean_absolute_difference_as_percent_of_the_mean_size": 15.3, "mean_absolute_difference_in_changes_between_members_as_percent_of_their_mean_size": 125.0}, "optB88-vdW against rev-vdW-DF2": {"on_each_member's_sign": {"agree": 3, "disagree": 0}, "on_each_pair's_order": {"agree": 3, "disagree": 0}, "mean_difference": 58.3, "mean_absolute_difference_as_percent_of_the_mean_size": 9.8, "mean_absolute_difference_in_changes_between_members_as_percent_of_their_mean_size": 75.0}, "RPBE against rev-vdW-DF2": {"on_each_member's_sign": {"agree": 3, "disagree": 0}, "on_each_pair's_order": {"agree": 3, "disagree": 0}, "mean_difference": 83.3, "mean_absolute_difference_as_percent_of_the_mean_size": 13.9, "mean_absolute_difference_in_changes_between_members_as_percent_of_their_mean_size": 25.0}}}, {"quantity": "the width of the film's window of self-limited growth up to 400 °C, in K (25 for each temperature in it)", "methods_and_checks": ["Our own mean-field simulations of thermal ALD on one face of the film, every 25 °C from 50 to 650 °C, with rate constants from plane-wave DFT: rev-vdW-DF2's structures and vibrations, and each functional's single points. Doses are 10 Pa of the precursor for 2 s and 100 Pa of each co-reactant for 10 s. optB88-vdW is close kin to rev-vdW-DF2, and RPBE has no dispersion, which can give a molecule a false barrier to landing. The model has only the film's own surface and buries free carbon only where a quantity says so, so it can miss the decomposition that ends a real window. It assumes that by-products never return, so that an uphill cycle can run, that a dose of Si or B limits itself, and that just one layer of a compound film can react in a cycle, and mixes freely. It also assumes that H and a co-reactant's own species don't crowd the precursor's, though in DFT's layers they do. Many windows rest on that, so a note gives rev-vdW-DF2's value with shared crowding where it differs. Each cycle has its own list of steps, whose choice can change a carbon-bearing precursor's growth hundreds of times, and decide whether there is any. A full layer can jam, since a step's products need their whole size in it, which can give a false lack of growth. Growth can be very sensitive to those sizes: making one residue 7% smaller cut one cycle's a hundredfold, and giving fragments that differ only in H their own sizes, in place of one, moved some onsets by over 200 K, in several functionals alike. Growth counts as the film's where it's near its composition, the precursor doesn't go on depositing with its residues, and no one foreign solid stays favoured, with over one atom a nm² of its foreign elements on the face, through all the doses (in unlimited growth, the precursor's) of the last cycle, or of most of the last ones where they swing. One usually is after some dose, so a real film may be impure. Growth doesn't count as self-limited where a longer dose of the precursor, or of a co-reactant with Al or Zn, was found to raise the deposit steeply, to several layers. All four functionals put every checked deposition from a halide, a carbonyl or RuO4 too far uphill, by about half of its enthalpy's mean size, so a lack of growth, or etching, may be false even where they agree. This model missed our pass mark against published processes (70% of each outcome right, and temperatures within 50 K, better than guessing their median and 75% in order). So did an earlier version, whose cases guided its changes. It ran at its own doses, on flat faces, and is fitted to no case, but wasn't built blind to any. Growth counted, self-limited or not, at any temperature that the paper tried, unless one foreign solid stayed favoured. The figures are rev-vdW-DF2's. Its new cases are too few for a pass. Of 6 processes that grew the metal, it grew it in 3, but all of those are just old cases with one more dose. In 6 that grew an oxide or a nitride, it grew no metal, but nothing else either. For 7 precursors, its temperatures of decomposition were a mean 219 K from the published ones (42% of the absolute temperature; +162 K with its sign), or 120 K (23%; +40 K) if their carbon can become graphite, against 85 K for guessing their median. Many of the published ones are only upper bounds, and one is disputed. On the old cases, which are no test of the changes, it grew the metal in 19 of the 24 that did (RPBE in 4, and rev-vdW-DF2 in 2 if every adsorbate crowds every other), and wrongly in 3 of the 11 that didn't. It was off by 78 K (16%; +58 K) in 18 lowest reported temperatures of growth, against 47 K for guessing, and by 267 K (50%; +255 K) in 8 of decomposition, or 126 K (24%; +37 K) with graphite, against 86 K. Temperatures outside 50 to 650 °C count as those ends, and without graphite 9 of the 15 precursors didn't decompose below 650 °C. Most of the processes that grew the metal burn the ligands of Ru, Rh or Ir, and none confirms the model's growth from a chloride, or of a silicide or an aluminide. The model also missed our pass mark on published processes for Co, Cu, Ni, Pt, W and four nitrides, with no silicide or aluminide among them. They were listed beforehand, but the model was then changed after runs on closely related cycles, and a few weren't calculated. In rev-vdW-DF2 it grew the metal in 13 of 15 that did (7 if every adsorbate crowds every other, and 4 in RPBE), though two of those were only a Cu precursor's own decomposition. The count stayed at 13 until more of nitrogen's steps were added, which made it 14, but that came after these results had been seen, so the gain is no test. It grew the metal in just 2 of 12 more that had been set aside as poorer tests. It grew a conducting nitride in 2 of 10 that did, and only from 450 °C. Of 28 that gave an oxide, another nitride or nothing, it wrongly grew the conductor in 11 (4 with that crowding), and nothing in 14. With O₂ or O₃ as the only co-reactant, all 12 processes of Co, Cu, Ni and W really gave oxides, but it gave the metal in 7. It was off by a mean 122 K (23% of the absolute temperature; +89 K with its sign) in 11 lowest reported temperatures of growth, most of all on the nitrides, against 79 K for guessing their median. In 11 temperatures of decomposition, many only bounds and none on Cu or Ni, it was off by 264 K (51%; +264 K), or 135 K (26%; +84 K) with graphite, against 66 K. Those figures count as 650 °C the 2 that didn't grow below that, and the 7 that didn't decompose (1 with graphite)."], "members": [{"member": "NiAl(100)", "note": "Any metal from the precursor by itself grows at this compound face's rates, though it would soon cover the face, so such growth may be false. As the precursor lands, a ligand already lets go of much of its hold on the metal, so its binding includes that, and its first barriers aren't those of the whole molecule. Whether a search finds such a form is partly chance, and can make similar precursors' binding differ by over 2 eV. The precursor's carbon has no sink in the model's main runs, so any that stays shuts the face, and limits the growth by assumption. A lack of deposition by the precursor alone, or a window's upper end, is therefore no sign that it's stable. In the other limit, if its carbon can also become graphite with no barrier, which may be too easy, the precursor alone still stops up to 650 °C in rev-vdW-DF2. Other residues, or fragments that don't reach bare C, can still shut the face, so that is no sign of stability either. Near or below the simulated amounts of O*, DFT's layers rebuild the face or react, so their saturation is unsure, and a real face may go on reacting.", "rev-vdW-DF2": 0.0, "r²SCAN+rVV10": 0.0, "optB88-vdW": 0.0, "RPBE": 0.0}, {"member": "NiAl(110)", "note": "The precursor's carbon has no sink in the model's main runs, so any that stays shuts the face, and limits the growth by assumption. A lack of deposition by the precursor alone, or a window's upper end, is therefore no sign that it's stable. In the other limit, if its carbon can also become graphite with no barrier, which may be too easy, the precursor alone still stops up to 650 °C in rev-vdW-DF2. Other residues, or fragments that don't reach bare C, can still shut the face, so that is no sign of stability either. Near or below the simulated amounts of Al(CH3)*, DFT's layers rebuild the face or react, so their saturation is unsure, and a real face may go on reacting.", "rev-vdW-DF2": 0.0, "r²SCAN+rVV10": 0.0, "optB88-vdW": 0.0, "RPBE": 0.0}, {"member": "Ni₂Al₃(10-11)", "note": "Any metal from the precursor by itself grows at this compound face's rates, though it would soon cover the face, so such growth may be false. The precursor's carbon has no sink in the model's main runs, so any that stays shuts the face, and limits the growth by assumption. A lack of deposition by the precursor alone, or a window's upper end, is therefore no sign that it's stable. In the other limit, if its carbon can also become graphite with no barrier, which may be too easy, the precursor alone still stops up to 650 °C in rev-vdW-DF2. Other residues, or fragments that don't reach bare C, can still shut the face, so that is no sign of stability either.", "rev-vdW-DF2": 0.0, "r²SCAN+rVV10": 0.0, "optB88-vdW": 0.0, "RPBE": 0.0}], "agreement": {"margin": 25.0, "all methods but RPBE": {"on_each_member's_sign": {"agree": 0, "disagree": 0, "too_close_to_tell": 3}, "on_each_pair's_order": {"agree": 0, "disagree": 0, "too_close_to_tell": 3}}, "all methods": {"on_each_member's_sign": {"agree": 0, "disagree": 0, "too_close_to_tell": 3}, "on_each_pair's_order": {"agree": 0, "disagree": 0, "too_close_to_tell": 3}}, "r²SCAN+rVV10 against rev-vdW-DF2": {"on_each_member's_sign": {"agree": 0, "disagree": 0, "too_close_to_tell": 3}, "on_each_pair's_order": {"agree": 0, "disagree": 0, "too_close_to_tell": 3}, "mean_difference": 0.0, "mean_absolute_difference_as_percent_of_the_mean_size": null, "mean_absolute_difference_in_changes_between_members_as_percent_of_their_mean_size": null}, "optB88-vdW against rev-vdW-DF2": {"on_each_member's_sign": {"agree": 0, "disagree": 0, "too_close_to_tell": 3}, "on_each_pair's_order": {"agree": 0, "disagree": 0, "too_close_to_tell": 3}, "mean_difference": 0.0, "mean_absolute_difference_as_percent_of_the_mean_size": null, "mean_absolute_difference_in_changes_between_members_as_percent_of_their_mean_size": null}, "RPBE against rev-vdW-DF2": {"on_each_member's_sign": {"agree": 0, "disagree": 0, "too_close_to_tell": 3}, "on_each_pair's_order": {"agree": 0, "disagree": 0, "too_close_to_tell": 3}, "mean_difference": 0.0, "mean_absolute_difference_as_percent_of_the_mean_size": null, "mean_absolute_difference_in_changes_between_members_as_percent_of_their_mean_size": null}}}]}